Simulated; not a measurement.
{"series": "Thermal ALD from Ru(chd)(CO)3 and Al(CH3CH(CH2)CH3)3", "what_changes": "the film or its face", "about": "These values are gathered from the members' own records, and the series may have further members that aren't given here. A pair of members is compared in the methods that have both. The methods disagree on it if two put it in opposite orders, each by more than any stated margin, and it's otherwise too close to tell if one is within that margin. Signs are counted likewise. A percentage is null where the mean size is within the margin. Agreement between methods doesn't show that they're right.", "quantities": [{"quantity": "the lowest temperature at which the precursor by itself goes on depositing its metal, or a carbide, nitride, oxide or phosphide of it, in K", "methods_and_checks": ["Our own mean-field simulations of thermal ALD on one face of the film, every 25 °C from 50 to 650 °C, with rate constants from plane-wave DFT: rev-vdW-DF2's structures and vibrations, and each functional's single points. Doses are 10 Pa of the precursor for 2 s and 100 Pa of each co-reactant for 10 s. optB88-vdW is close kin to rev-vdW-DF2, and RPBE has no dispersion, which can give a molecule a false barrier to landing. The model has only the film's own surface and buries free carbon only where a quantity says so, so it can miss the decomposition that ends a real window. It assumes that by-products never return, so that an uphill cycle can run, that a dose of Si or B limits itself, and that just one layer of a compound film can react in a cycle, and mixes freely. It also assumes that H and a co-reactant's own species don't crowd the precursor's, though in DFT's layers they do. Many windows rest on that, so a note gives rev-vdW-DF2's value with shared crowding where it differs. Each cycle has its own list of steps, whose choice can change a carbon-bearing precursor's growth hundreds of times, and decide whether there is any. A full layer can jam, since a step's products need their whole size in it, which can give a false lack of growth. Growth can be very sensitive to those sizes: making one residue 7% smaller cut one cycle's a hundredfold, and giving fragments that differ only in H their own sizes, in place of one, moved some onsets by over 200 K, in several functionals alike. Growth counts as the film's where it's near its composition, the precursor doesn't go on depositing with its residues, and no one foreign solid stays favoured, with over one atom a nm² of its foreign elements on the face, through all the doses (in unlimited growth, the precursor's) of the last cycle, or of most of the last ones where they swing. One usually is after some dose, so a real film may be impure. Growth doesn't count as self-limited where a longer dose of the precursor, or of a co-reactant with Al or Zn, was found to raise the deposit steeply, to several layers. All four functionals put every checked deposition from a halide, a carbonyl or RuO4 too far uphill, by about half of its enthalpy's mean size, so a lack of growth, or etching, may be false even where they agree. This model missed our pass mark against published processes (70% of each outcome right, and temperatures within 50 K, better than guessing their median and 75% in order). So did an earlier version, whose cases guided its changes. It ran at its own doses, on flat faces, and is fitted to no case, but wasn't built blind to any. Growth counted, self-limited or not, at any temperature that the paper tried, unless one foreign solid stayed favoured. The figures are rev-vdW-DF2's. Its new cases are too few for a pass. Of 6 processes that grew the metal, it grew it in 3, but all of those are just old cases with one more dose. In 6 that grew an oxide or a nitride, it grew no metal, but nothing else either. For 7 precursors, its temperatures of decomposition were a mean 219 K from the published ones (42% of the absolute temperature; +162 K with its sign), or 120 K (23%; +40 K) if their carbon can become graphite, against 85 K for guessing their median. Many of the published ones are only upper bounds, and one is disputed. On the old cases, which are no test of the changes, it grew the metal in 19 of the 24 that did (RPBE in 4, and rev-vdW-DF2 in 2 if every adsorbate crowds every other), and wrongly in 3 of the 11 that didn't. It was off by 78 K (16%; +58 K) in 18 lowest reported temperatures of growth, against 47 K for guessing, and by 267 K (50%; +255 K) in 8 of decomposition, or 126 K (24%; +37 K) with graphite, against 86 K. Temperatures outside 50 to 650 °C count as those ends, and without graphite 9 of the 15 precursors didn't decompose below 650 °C. Most of the processes that grew the metal burn the ligands of Ru, Rh or Ir, and none confirms the model's growth from a chloride, or of a silicide or an aluminide. The model also missed our pass mark on published processes for Co, Cu, Ni, Pt, W and four nitrides, with no silicide or aluminide among them. They were listed beforehand, but the model was then changed after runs on closely related cycles, and a few weren't calculated. In rev-vdW-DF2 it grew the metal in 13 of 15 that did (7 if every adsorbate crowds every other, and 4 in RPBE), though two of those were only a Cu precursor's own decomposition. The count stayed at 13 until more of nitrogen's steps were added, which made it 14, but that came after these results had been seen, so the gain is no test. It grew the metal in just 2 of 12 more that had been set aside as poorer tests. It grew a conducting nitride in 2 of 10 that did, and only from 450 °C. Of 28 that gave an oxide, another nitride or nothing, it wrongly grew the conductor in 11 (4 with that crowding), and nothing in 14. With O₂ or O₃ as the only co-reactant, all 12 processes of Co, Cu, Ni and W really gave oxides, but it gave the metal in 7. It was off by a mean 122 K (23% of the absolute temperature; +89 K with its sign) in 11 lowest reported temperatures of growth, most of all on the nitrides, against 79 K for guessing their median. In 11 temperatures of decomposition, many only bounds and none on Cu or Ni, it was off by 264 K (51%; +264 K), or 135 K (26%; +84 K) with graphite, against 66 K. Those figures count as 650 °C the 2 that didn't grow below that, and the 7 that didn't decompose (1 with graphite)."], "members": [{"member": "RuAl(100)", "note": "No temperature can be given in RPBE. Any metal from the precursor by itself grows at this compound face's rates, though it would soon cover the face, so such growth may be false. The precursor's carbon has no sink in the model's main runs, so any that stays shuts the face, and limits the growth by assumption. A lack of deposition by the precursor alone, or a window's upper end, is therefore no sign that it's stable. In the other limit, if its carbon can also become graphite with no barrier, which may be too easy, the precursor alone first goes on depositing at 425 °C in rev-vdW-DF2. Only bare C atoms and chains become graphite, so any other fragments can jam the face, and delay that by over 100 K.", "rev-vdW-DF2": 698.0, "r²SCAN+rVV10": 773.0, "optB88-vdW": 698.0}, {"member": "RuAl(110)", "note": "Any metal from the precursor by itself grows at this compound face's rates, though it would soon cover the face, so such growth may be false. The precursor's carbon has no sink in the model's main runs, so any that stays shuts the face, and limits the growth by assumption. A lack of deposition by the precursor alone, or a window's upper end, is therefore no sign that it's stable. In the other limit, if its carbon can also become graphite with no barrier, which may be too easy, the precursor alone first goes on depositing at 175 °C in rev-vdW-DF2. Only bare C atoms and chains become graphite, so any other fragments can jam the face, and delay that by over 100 K.", "rev-vdW-DF2": 473.0, "r²SCAN+rVV10": 498.0, "optB88-vdW": 423.0, "RPBE": 448.0}], "agreement": {"margin": 25.0, "all methods but RPBE": {"on_each_member's_sign": {"agree": 2, "disagree": 0}, "on_each_pair's_order": {"agree": 1, "disagree": 0}}, "all methods": {"on_each_member's_sign": {"agree": 2, "disagree": 0}, "on_each_pair's_order": {"agree": 1, "disagree": 0}}, "r²SCAN+rVV10 against rev-vdW-DF2": {"on_each_member's_sign": {"agree": 2, "disagree": 0}, "on_each_pair's_order": {"agree": 1, "disagree": 0}, "mean_difference": 50.0, "mean_absolute_difference_as_percent_of_the_mean_size": 8.5, "mean_absolute_difference_in_changes_between_members_as_percent_of_their_mean_size": 22.2}, "optB88-vdW against rev-vdW-DF2": {"on_each_member's_sign": {"agree": 2, "disagree": 0}, "on_each_pair's_order": {"agree": 1, "disagree": 0}, "mean_difference": -25.0, "mean_absolute_difference_as_percent_of_the_mean_size": 4.3, "mean_absolute_difference_in_changes_between_members_as_percent_of_their_mean_size": 22.2}}}, {"quantity": "the lowest temperature at which the precursor by itself goes on depositing if its carbon can also become graphite with no barrier, in K", "methods_and_checks": ["Our own mean-field simulations of thermal ALD on one face of the film, every 25 °C from 50 to 650 °C, with rate constants from plane-wave DFT: rev-vdW-DF2's structures and vibrations, and each functional's single points. Doses are 10 Pa of the precursor for 2 s and 100 Pa of each co-reactant for 10 s. optB88-vdW is close kin to rev-vdW-DF2, and RPBE has no dispersion, which can give a molecule a false barrier to landing. The model has only the film's own surface and buries free carbon only where a quantity says so, so it can miss the decomposition that ends a real window. It assumes that by-products never return, so that an uphill cycle can run, that a dose of Si or B limits itself, and that just one layer of a compound film can react in a cycle, and mixes freely. It also assumes that H and a co-reactant's own species don't crowd the precursor's, though in DFT's layers they do. Many windows rest on that, so a note gives rev-vdW-DF2's value with shared crowding where it differs. Each cycle has its own list of steps, whose choice can change a carbon-bearing precursor's growth hundreds of times, and decide whether there is any. A full layer can jam, since a step's products need their whole size in it, which can give a false lack of growth. Growth can be very sensitive to those sizes: making one residue 7% smaller cut one cycle's a hundredfold, and giving fragments that differ only in H their own sizes, in place of one, moved some onsets by over 200 K, in several functionals alike. Growth counts as the film's where it's near its composition, the precursor doesn't go on depositing with its residues, and no one foreign solid stays favoured, with over one atom a nm² of its foreign elements on the face, through all the doses (in unlimited growth, the precursor's) of the last cycle, or of most of the last ones where they swing. One usually is after some dose, so a real film may be impure. Growth doesn't count as self-limited where a longer dose of the precursor, or of a co-reactant with Al or Zn, was found to raise the deposit steeply, to several layers. All four functionals put every checked deposition from a halide, a carbonyl or RuO4 too far uphill, by about half of its enthalpy's mean size, so a lack of growth, or etching, may be false even where they agree. This model missed our pass mark against published processes (70% of each outcome right, and temperatures within 50 K, better than guessing their median and 75% in order). So did an earlier version, whose cases guided its changes. It ran at its own doses, on flat faces, and is fitted to no case, but wasn't built blind to any. Growth counted, self-limited or not, at any temperature that the paper tried, unless one foreign solid stayed favoured. The figures are rev-vdW-DF2's. Its new cases are too few for a pass. Of 6 processes that grew the metal, it grew it in 3, but all of those are just old cases with one more dose. In 6 that grew an oxide or a nitride, it grew no metal, but nothing else either. For 7 precursors, its temperatures of decomposition were a mean 219 K from the published ones (42% of the absolute temperature; +162 K with its sign), or 120 K (23%; +40 K) if their carbon can become graphite, against 85 K for guessing their median. Many of the published ones are only upper bounds, and one is disputed. On the old cases, which are no test of the changes, it grew the metal in 19 of the 24 that did (RPBE in 4, and rev-vdW-DF2 in 2 if every adsorbate crowds every other), and wrongly in 3 of the 11 that didn't. It was off by 78 K (16%; +58 K) in 18 lowest reported temperatures of growth, against 47 K for guessing, and by 267 K (50%; +255 K) in 8 of decomposition, or 126 K (24%; +37 K) with graphite, against 86 K. Temperatures outside 50 to 650 °C count as those ends, and without graphite 9 of the 15 precursors didn't decompose below 650 °C. Most of the processes that grew the metal burn the ligands of Ru, Rh or Ir, and none confirms the model's growth from a chloride, or of a silicide or an aluminide. The model also missed our pass mark on published processes for Co, Cu, Ni, Pt, W and four nitrides, with no silicide or aluminide among them. They were listed beforehand, but the model was then changed after runs on closely related cycles, and a few weren't calculated. In rev-vdW-DF2 it grew the metal in 13 of 15 that did (7 if every adsorbate crowds every other, and 4 in RPBE), though two of those were only a Cu precursor's own decomposition. The count stayed at 13 until more of nitrogen's steps were added, which made it 14, but that came after these results had been seen, so the gain is no test. It grew the metal in just 2 of 12 more that had been set aside as poorer tests. It grew a conducting nitride in 2 of 10 that did, and only from 450 °C. Of 28 that gave an oxide, another nitride or nothing, it wrongly grew the conductor in 11 (4 with that crowding), and nothing in 14. With O₂ or O₃ as the only co-reactant, all 12 processes of Co, Cu, Ni and W really gave oxides, but it gave the metal in 7. It was off by a mean 122 K (23% of the absolute temperature; +89 K with its sign) in 11 lowest reported temperatures of growth, most of all on the nitrides, against 79 K for guessing their median. In 11 temperatures of decomposition, many only bounds and none on Cu or Ni, it was off by 264 K (51%; +264 K), or 135 K (26%; +84 K) with graphite, against 66 K. Those figures count as 650 °C the 2 that didn't grow below that, and the 7 that didn't decompose (1 with graphite)."], "members": [{"member": "RuAl(100)", "note": "No temperature can be given in RPBE. Any metal from the precursor by itself grows at this compound face's rates, though it would soon cover the face, so such growth may be false. The precursor's carbon has no sink in the model's main runs, so any that stays shuts the face, and limits the growth by assumption. A lack of deposition by the precursor alone, or a window's upper end, is therefore no sign that it's stable. In the other limit, if its carbon can also become graphite with no barrier, which may be too easy, the precursor alone first goes on depositing at 425 °C in rev-vdW-DF2. Only bare C atoms and chains become graphite, so any other fragments can jam the face, and delay that by over 100 K.", "rev-vdW-DF2": 698.0, "r²SCAN+rVV10": 773.0, "optB88-vdW": 698.0}, {"member": "RuAl(110)", "note": "Any metal from the precursor by itself grows at this compound face's rates, though it would soon cover the face, so such growth may be false. The precursor's carbon has no sink in the model's main runs, so any that stays shuts the face, and limits the growth by assumption. A lack of deposition by the precursor alone, or a window's upper end, is therefore no sign that it's stable. In the other limit, if its carbon can also become graphite with no barrier, which may be too easy, the precursor alone first goes on depositing at 175 °C in rev-vdW-DF2. Only bare C atoms and chains become graphite, so any other fragments can jam the face, and delay that by over 100 K.", "rev-vdW-DF2": 448.0, "r²SCAN+rVV10": 473.0, "optB88-vdW": 423.0, "RPBE": 448.0}], "agreement": {"margin": 25.0, "all methods but RPBE": {"on_each_member's_sign": {"agree": 2, "disagree": 0}, "on_each_pair's_order": {"agree": 1, "disagree": 0}}, "all methods": {"on_each_member's_sign": {"agree": 2, "disagree": 0}, "on_each_pair's_order": {"agree": 1, "disagree": 0}}, "r²SCAN+rVV10 against rev-vdW-DF2": {"on_each_member's_sign": {"agree": 2, "disagree": 0}, "on_each_pair's_order": {"agree": 1, "disagree": 0}, "mean_difference": 50.0, "mean_absolute_difference_as_percent_of_the_mean_size": 8.7, "mean_absolute_difference_in_changes_between_members_as_percent_of_their_mean_size": 20.0}, "optB88-vdW against rev-vdW-DF2": {"on_each_member's_sign": {"agree": 2, "disagree": 0}, "on_each_pair's_order": {"agree": 1, "disagree": 0}, "mean_difference": -12.5, "mean_absolute_difference_as_percent_of_the_mean_size": 2.2, "mean_absolute_difference_in_changes_between_members_as_percent_of_their_mean_size": 10.0}}}, {"quantity": "the width of the film's window of self-limited growth up to 400 °C, in K (25 for each temperature in it)", "methods_and_checks": ["Our own mean-field simulations of thermal ALD on one face of the film, every 25 °C from 50 to 650 °C, with rate constants from plane-wave DFT: rev-vdW-DF2's structures and vibrations, and each functional's single points. Doses are 10 Pa of the precursor for 2 s and 100 Pa of each co-reactant for 10 s. optB88-vdW is close kin to rev-vdW-DF2, and RPBE has no dispersion, which can give a molecule a false barrier to landing. The model has only the film's own surface and buries free carbon only where a quantity says so, so it can miss the decomposition that ends a real window. It assumes that by-products never return, so that an uphill cycle can run, that a dose of Si or B limits itself, and that just one layer of a compound film can react in a cycle, and mixes freely. It also assumes that H and a co-reactant's own species don't crowd the precursor's, though in DFT's layers they do. Many windows rest on that, so a note gives rev-vdW-DF2's value with shared crowding where it differs. Each cycle has its own list of steps, whose choice can change a carbon-bearing precursor's growth hundreds of times, and decide whether there is any. A full layer can jam, since a step's products need their whole size in it, which can give a false lack of growth. Growth can be very sensitive to those sizes: making one residue 7% smaller cut one cycle's a hundredfold, and giving fragments that differ only in H their own sizes, in place of one, moved some onsets by over 200 K, in several functionals alike. Growth counts as the film's where it's near its composition, the precursor doesn't go on depositing with its residues, and no one foreign solid stays favoured, with over one atom a nm² of its foreign elements on the face, through all the doses (in unlimited growth, the precursor's) of the last cycle, or of most of the last ones where they swing. One usually is after some dose, so a real film may be impure. Growth doesn't count as self-limited where a longer dose of the precursor, or of a co-reactant with Al or Zn, was found to raise the deposit steeply, to several layers. All four functionals put every checked deposition from a halide, a carbonyl or RuO4 too far uphill, by about half of its enthalpy's mean size, so a lack of growth, or etching, may be false even where they agree. This model missed our pass mark against published processes (70% of each outcome right, and temperatures within 50 K, better than guessing their median and 75% in order). So did an earlier version, whose cases guided its changes. It ran at its own doses, on flat faces, and is fitted to no case, but wasn't built blind to any. Growth counted, self-limited or not, at any temperature that the paper tried, unless one foreign solid stayed favoured. The figures are rev-vdW-DF2's. Its new cases are too few for a pass. Of 6 processes that grew the metal, it grew it in 3, but all of those are just old cases with one more dose. In 6 that grew an oxide or a nitride, it grew no metal, but nothing else either. For 7 precursors, its temperatures of decomposition were a mean 219 K from the published ones (42% of the absolute temperature; +162 K with its sign), or 120 K (23%; +40 K) if their carbon can become graphite, against 85 K for guessing their median. Many of the published ones are only upper bounds, and one is disputed. On the old cases, which are no test of the changes, it grew the metal in 19 of the 24 that did (RPBE in 4, and rev-vdW-DF2 in 2 if every adsorbate crowds every other), and wrongly in 3 of the 11 that didn't. It was off by 78 K (16%; +58 K) in 18 lowest reported temperatures of growth, against 47 K for guessing, and by 267 K (50%; +255 K) in 8 of decomposition, or 126 K (24%; +37 K) with graphite, against 86 K. Temperatures outside 50 to 650 °C count as those ends, and without graphite 9 of the 15 precursors didn't decompose below 650 °C. Most of the processes that grew the metal burn the ligands of Ru, Rh or Ir, and none confirms the model's growth from a chloride, or of a silicide or an aluminide. The model also missed our pass mark on published processes for Co, Cu, Ni, Pt, W and four nitrides, with no silicide or aluminide among them. They were listed beforehand, but the model was then changed after runs on closely related cycles, and a few weren't calculated. In rev-vdW-DF2 it grew the metal in 13 of 15 that did (7 if every adsorbate crowds every other, and 4 in RPBE), though two of those were only a Cu precursor's own decomposition. The count stayed at 13 until more of nitrogen's steps were added, which made it 14, but that came after these results had been seen, so the gain is no test. It grew the metal in just 2 of 12 more that had been set aside as poorer tests. It grew a conducting nitride in 2 of 10 that did, and only from 450 °C. Of 28 that gave an oxide, another nitride or nothing, it wrongly grew the conductor in 11 (4 with that crowding), and nothing in 14. With O₂ or O₃ as the only co-reactant, all 12 processes of Co, Cu, Ni and W really gave oxides, but it gave the metal in 7. It was off by a mean 122 K (23% of the absolute temperature; +89 K with its sign) in 11 lowest reported temperatures of growth, most of all on the nitrides, against 79 K for guessing their median. In 11 temperatures of decomposition, many only bounds and none on Cu or Ni, it was off by 264 K (51%; +264 K), or 135 K (26%; +84 K) with graphite, against 66 K. Those figures count as 650 °C the 2 that didn't grow below that, and the 7 that didn't decompose (1 with graphite)."], "members": [{"member": "RuAl(100)", "note": "Any metal from the precursor by itself grows at this compound face's rates, though it would soon cover the face, so such growth may be false. The precursor's carbon has no sink in the model's main runs, so any that stays shuts the face, and limits the growth by assumption. A lack of deposition by the precursor alone, or a window's upper end, is therefore no sign that it's stable. In the other limit, if its carbon can also become graphite with no barrier, which may be too easy, the precursor alone first goes on depositing at 425 °C in rev-vdW-DF2. Only bare C atoms and chains become graphite, so any other fragments can jam the face, and delay that by over 100 K.", "rev-vdW-DF2": 0.0, "r²SCAN+rVV10": 0.0, "optB88-vdW": 0.0, "RPBE": 0.0}, {"member": "RuAl(110)", "note": "Any metal from the precursor by itself grows at this compound face's rates, though it would soon cover the face, so such growth may be false. The precursor's carbon has no sink in the model's main runs, so any that stays shuts the face, and limits the growth by assumption. A lack of deposition by the precursor alone, or a window's upper end, is therefore no sign that it's stable. In the other limit, if its carbon can also become graphite with no barrier, which may be too easy, the precursor alone first goes on depositing at 175 °C in rev-vdW-DF2. Only bare C atoms and chains become graphite, so any other fragments can jam the face, and delay that by over 100 K. At 200 °C in rev-vdW-DF2; 225 °C in r²SCAN+rVV10; 200 °C in RPBE the cycles don't settle, but swing, and their mean is given. Such swings need the model's uniform layer, and may not be real.", "rev-vdW-DF2": 0.0, "r²SCAN+rVV10": 0.0, "optB88-vdW": 0.0, "RPBE": 0.0}], "agreement": {"margin": 25.0, "all methods but RPBE": {"on_each_member's_sign": {"agree": 0, "disagree": 0, "too_close_to_tell": 2}, "on_each_pair's_order": {"agree": 0, "disagree": 0, "too_close_to_tell": 1}}, "all methods": {"on_each_member's_sign": {"agree": 0, "disagree": 0, "too_close_to_tell": 2}, "on_each_pair's_order": {"agree": 0, "disagree": 0, "too_close_to_tell": 1}}, "r²SCAN+rVV10 against rev-vdW-DF2": {"on_each_member's_sign": {"agree": 0, "disagree": 0, "too_close_to_tell": 2}, "on_each_pair's_order": {"agree": 0, "disagree": 0, "too_close_to_tell": 1}, "mean_difference": 0.0, "mean_absolute_difference_as_percent_of_the_mean_size": null, "mean_absolute_difference_in_changes_between_members_as_percent_of_their_mean_size": null}, "optB88-vdW against rev-vdW-DF2": {"on_each_member's_sign": {"agree": 0, "disagree": 0, "too_close_to_tell": 2}, "on_each_pair's_order": {"agree": 0, "disagree": 0, "too_close_to_tell": 1}, "mean_difference": 0.0, "mean_absolute_difference_as_percent_of_the_mean_size": null, "mean_absolute_difference_in_changes_between_members_as_percent_of_their_mean_size": null}, "RPBE against rev-vdW-DF2": {"on_each_member's_sign": {"agree": 0, "disagree": 0, "too_close_to_tell": 2}, "on_each_pair's_order": {"agree": 0, "disagree": 0, "too_close_to_tell": 1}, "mean_difference": 0.0, "mean_absolute_difference_as_percent_of_the_mean_size": null, "mean_absolute_difference_in_changes_between_members_as_percent_of_their_mean_size": null}}}]}